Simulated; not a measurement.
{"formula": "Sc8RhGa3", "space_group": "P6_3mc", "property": "plasma frequency and Fermi velocity", "method": {"name": "r²SCAN", "program": "The DFT code and BoltzTraP2 26.3.1", "known_error": "In our tests on 28 metals, its plasma frequencies missed the measured ones by 13% in the median and were mostly too high, most of all in the magnets Fe and FeSn, at 1.7 and 2.6 times the measured."}, "notes": ["BoltzTraP2 interpolated the bands from 112 irreducible k-points. The sums over the Fermi surface are at 300 K, without spin–orbit coupling. The plasma frequency is Drude's, unscreened. All electrons are taken to have one mean free path λ, which isn't calculated. Correlations that make electrons heavier are left out."], "caution": "Some of these results are doubtful; see the notes after them.", "values": {"plasma_frequency_eV": 0.45, "rms_fermi_velocity_1e5_m_per_s": 1.46, "resistivity_times_mean_free_path_1e-16_ohm_m2": 387, "lowest_plasma_frequency_eV": 0.35, "highest_plasma_frequency_eV": 0.5, "resistivity_times_mean_free_path_along_best_axis_1e-16_ohm_m2": 338, "resistivity_times_mean_free_path_along_worst_axis_1e-16_ohm_m2": 547}, "structure": {"cell": {"a": 9.429, "c": 6.371}, "sites": [["Sc", "2a", 0, 0, 0], ["Sc", "2b", "1/3", "2/3", 0.1203], ["Sc", "6c", 0.1711, 0.8289, 0.7733], ["Sc", "6c", 0.4715, 0.5285, 0.4825], ["Rh", "2b", "1/3", "2/3", 0.7159], ["Ga", "6c", 0.1642, 0.8358, 0.2379]], "relaxed_in": "r²SCAN", "starting_structure": "a guess, made by putting other elements into another crystal's structure, and relaxing or resizing it with learned potentials"}, "ground_state": {"method": "r²SCAN", "program": "dft", "energy_above_hull_meV_per_atom": 0, "magnetic_order": "none"}, "notes_on_the_results": {"notes": ["The plasma frequency is 0.50 eV in the ab plane and 0.35 along c, with a root mean square of 0.45. On their own k-mesh, these sums have 0.076 states per eV and atom at the Fermi level.", "The resistivity times λ is 338 × 10⁻¹⁶ Ω m² in the ab plane and 547 along c, with a harmonic mean of 387.", "In this method it has few carriers, whose number rests on a slight overlap of the bands, so these figures are only rough.", "The remaining notes are on the crystal's structure and ground state.", "The ground state's bands, in r²SCAN, touch or overlap only slightly, and that functional can close a real gap."]}, "run_times": {"this_property": ["r²SCAN single point with band energies, 5 runs (24 atoms, 150 k-points): from 28 s (bands at 25 k-points) to 2.8 min (bands at 320 k-points) on 16 vCPUs (AMD EPYC), summing to 7.3 min.", "BoltzTraP2, band interpolation and Boltzmann transport, 3 runs (24 atoms, 11 bands): from 4 s (25 irreducible k-points) to 4 s (112 irreducible k-points) on 4 vCPUs (AMD EPYC), summing to 12 s.", "Together these used 2.0 vCPU-hours."]}}